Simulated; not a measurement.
{"formula": "Y3Rh9Si2Bi3", "space_group": "P-62m", "property": "Bader charges", "method": {"name": "r²SCAN, with Bader's analysis of the density", "program": "our DFT code", "known_error": "In our tests on over 100 crystals, our DFT code's and VASP's mean charges of an element differed by 0.01 e in the median, and by about 0.3 e at most, in perchlorates, where our DFT code's match a calculation with all the electrons."}, "notes": ["Sites are numbered by element in the order of the structure's list, and are given only where an element's atoms differ by 0.05 e or more.", "A Bader charge is not an oxidation state: in a salt it's usually smaller, and in an alloy it also counts how the atoms share the space.", "Our own script averages the atoms' charges, and gives any maximum of the density on a bond between two like atoms of a non-metal or metalloid to those atoms.", "Electrons between the atoms, as in an electride, count as an atom's unless the density has a maximum there.", "The values leave out spin–orbit coupling."], "values": {"mean_charges_e": {"Y": 1.75, "Rh": -0.8, "Si": 0.57, "Bi": 0.27}, "charges_of_unlike_sites_e": {"Rh1": -0.68, "Rh2": -0.86}, "mean_basin_volumes_Å3": {"Y": 14.3, "Rh": 19.2, "Si": 11.6, "Bi": 20.6}}, "structure": {"cell": {"a": 9.792, "c": 3.626}, "sites": [["Y", "3f", 0.4007, 0, 0], ["Rh", "3g", 0.1682, 0, 0.5], ["Rh", "6k", 0.1896, 0.7019, 0.5], ["Si", "2c", "1/3", "2/3", 0], ["Bi", "3f", 0.7591, 0, 0]], "relaxed_in": "r²SCAN", "starting_structure": "a guess, made by putting other elements into another crystal's structure, and relaxing or resizing it with learned potentials"}, "ground_state": {"method": "r²SCAN", "program": "our DFT code", "energy_above_hull_meV_per_atom": 14, "magnetic_order": "none"}, "run_times": {"this_property": ["Our DFT code, r²SCAN single point with Bader charges (17 atoms, 350 k-points): 2.3 min on 4 vCPUs (Intel Xeon)."]}}